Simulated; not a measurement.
{"material": "Cmcm V₂B₃(010) on Fm-3m ZrO₂(111)", "family": "metals on semiconductors and insulators", "design": {"substrate": "ZrO2 Fm-3m", "film": "V2B3", "fit": 1}, "method": "One abrupt interface between two stoichiometric slabs in vacuum, at 0 K, with the film strained to the substrate. Indices are on the axes of each space group's standard setting. Each crystal was relaxed beforehand in r²SCAN+rVV10 in VASP. The learned potential PET-MAD ranked its faces and endings, and with D3 chose the arrangement, and but for magnetic metals and some other magnets set the film's thinning and inner displacements and each slab's far face, which DFT holds as they are. r²SCAN+rVV10 in our DFT code (PAW, 480 eV, dipole correction) relaxed up to 6 Å on each side of the interface, and the same atoms of each slab alone, for up to three pairs of endings. The values are those of the pair with the highest work of separation less the cost of its two cuts, which is the potential's less what the bare slabs gain in DFT. Band edges are those of the unstrained bulk crystals in HSE06, plus any spin–orbit shift from r²SCAN in VASP, lined up by the atoms' potentials in each slab's middle, and followed to the interface along any field there.", "check_against_measurements": {"summary": "The barriers were compared with published measurements on 249 pairs, whatever face was measured and with a pair's two barriers related by its measured gap, and were 0.45 eV off for electrons and 0.53 for holes (root mean square), with the largest misses on wide gaps. Their differences between two substrates under one metal beat predicting none, though for electrons only narrowly without the gaps of over 5 eV, but those between two metals on one substrate didn't: they were 0.44 eV off against 0.38, though 70% of those measured at 0.2 eV or more had the right sign. The works were compared with those of 62 pairs, mostly from liquid drops on ceramics or glass and then raised by 28% (the median by which the solid metals' calculated surface energies exceed their liquids' measured surface tensions), and were 0.76 J/m² too high on average, most of all on nitrides, SiC and diamond, and their differences were worse than predicting none (1.04 against 0.54 J/m²). The dipole is unchecked. Where two metals' barriers were calculated to differ by 0.65 eV or more, the measured difference was typically a third of that, so a ranking of metals is the calculation's, and may not hold in real contacts. The 25 electron barriers that were calculated at 0.6 eV or less, with 1.5 eV or more for holes, were 0.5 eV too low on average. About a fifth of the library was added after this comparison: most of its magnets, ordered alloys and semimetals, every crystal of over 24 atoms, and those with Pr, Nd or a noble gas. Eleven electron barriers with those metals, seven of them Cr's, were then 0.77 eV off, or 0.43 without Cr on BN, which was 2.2 eV too low. Three more were stopped unfinished.", "properties": {"electron barrier": {"bar": "missed, with an error in a change of substrate of 0.63 eV, against a bar of 0.40 and 1.31 for predicting no change", "least_change_taken_as_resolved": "0.65 eV"}, "hole barrier": {"bar": "missed, with an error in a change of substrate of 0.80 eV, against a bar of 0.40 and 1.71 for predicting no change", "least_change_taken_as_resolved": "0.8 eV"}}, "failed": {"a barrier's change between two metals on one substrate": "an error of 0.44 eV, against a bar of 0.40 and 0.38 for predicting no change", "work of separation": "an error in a change of 1.04 J/m², against a bar of 0.45 and 0.54 for predicting no change"}}, "known_limit": "Against measurements of liquid metals on crystals with a gap, this method's works of separation did worse than predicting no change. They are those of ideal, clean faces, and can be many times the measured ones, above all on diamond, SiC and nitrides. Our DFT code often warns that a k-mesh, which is shifted off Γ, lacks the crystal's symmetry. For 107 bulk crystals with that warning, the HSE06 gaps were within 0.1 eV of VASP's. Its effect on the slabs is untested.", "warnings": ["Nothing tests how far the two crystals would react in time, or whether this interface could be grown. Other faces, endings or oxygen contents can give very different values."], "substrate": {"formula": "ZrO2", "space_group": "Fm-3m", "lattice_lengths_A": [5.081, 5.081, 5.081], "face": "(111)", "cells_in_the_ending": 1, "outer_planes_before_relaxing": "O, Zr at 0.7 Å, O at 1.5 Å, O at 2.9 Å", "on_the_relaxed_bare_face": "each element's outermost atom lies at a depth of 0.0 Å for O and 0.8 Å for Zr", "hse06_gap_eV": 5.0, "r2scan_rvv10_gap_without_spin_orbit_coupling_eV": 3.89, "spin_orbit_coupling_included": true, "bare_ionisation_energy_eV": 7.88, "bare_electron_affinity_eV": 2.89}, "film": {"formula": "V2B3", "space_group": "Cmcm", "lattice_lengths_A": [3.02, 18.328, 2.968], "face": "(010)", "cells_in_the_ending": 1, "outer_planes_before_relaxing": "V, B at 0.7 Å, B at 1.6 Å, V at 2.5 Å", "on_the_relaxed_bare_face": "each element's outermost atom lies at a depth of 0.0 Å for V and 0.5 Å for B", "note": "The lattice lengths are the unstrained crystal's, and the bare levels the strained film's.", "bare_work_function_eV": 4.02}, "fit": "6 cells of V₂B₃(010) on 5 of ZrO₂(111), with [100] along [1-21], in 55.9 Å² and 225 atoms; the film is strained by +3.0% and +0.9% in the plane and −0.6% along its normal", "values": {"electron_barrier_eV": 1.43, "hole_barrier_eV": 3.56, "work_of_separation_J_per_m2": 2.56, "shortest_distance_across_A": 1.97, "interface_dipole_eV": -0.3}, "standard_errors": {}, "definitions": {"electron_barrier_eV": "The substrate's conduction edge less the Fermi level.", "hole_barrier_eV": "The Fermi level less the substrate's valence edge.", "work_of_separation_J_per_m2": "The energy to part the interface into two relaxed slabs, with the film still strained.", "shortest_distance_across_A": "The shortest distance between an atom of the substrate and one of the film.", "interface_dipole_eV": "How far joining raises the film's levels against the substrate's, from where a common vacuum level puts them."}, "search": ["the learned potential PET-MAD, with D3's dispersion, relaxed 32 placings, and has a work of separation of 2.90 J/m² for this one", "ZrO₂ ends, before relaxing and in one cell of its face, in O, Zr at 0.7 Å, O at 1.5 Å, O at 2.9 Å", "V₂B₃ ends, before relaxing and in one cell of its face, in V, B at 0.7 Å, B at 1.6 Å, V at 2.5 Å"], "other_endings": [], "bonding": "shortest distance across 1.97 Å (V–O, the film's atom first); contacts within 1.17 times their covalent radii and 0.7 Å of both atoms' shortest: V–O 12.5 per nm² at 1.97–2.18 Å", "structure": {"cell_A": [[0.0, 6.223, 0.0], [-8.982, -3.111, 0.0], [0.0, 0.0, 50.4]], "symbols": "O Zr O O Zr O O Zr O O Zr O O Zr O O Zr O O Zr O O Zr O O Zr O O Zr O O Zr O O Zr O O Zr O O Zr O O Zr O O Zr O O Zr O O Zr O O Zr O O Zr O O Zr O O Zr O O Zr O O Zr O O Zr O O Zr O O Zr O O Zr O O Zr O O Zr O O Zr O O Zr O O Zr O O Zr O O Zr O V B B V B B V B B V V B B V B B V B B V V B B V B B V B B V V B B V B B V B B V V B B V B B V B B V V B B V B B V B B V V B B V B B V B B V V B B V B B V B B V V B B V B B V B B V V B B V B B V B B V V B B V B B V B B V V B B V B B V B B V", "substrate_atoms": 105, "positions_from_the_learned_potential_A": [[-7.18, 2.07, 6.56], [-7.19, -0.01, 7.35], [-5.39, 1.04, 8.09], [-7.18, -0.0, 9.5], [-5.39, 1.03, 10.25], [-7.18, 2.07, 10.97], [-5.39, 1.04, 12.44], [-7.19, 2.07, 13.18], [-7.19, 0.0, 13.91], [-7.19, 2.07, 15.38], [-7.19, 0.0, 16.11], [-5.39, 1.04, 16.84], [-7.19, 0.0, 18.31], [-5.39, 1.04, 19.04], [-7.19, 2.07, 19.78], [-5.39, 1.03, 21.24], [-7.16, 2.07, 21.96], [-7.14, 0.07, 22.79], [-7.16, 2.27, 24.17], [-7.25, -0.05, 24.92], [-5.53, 1.02, 25.57], [-3.59, 2.07, 6.56], [-3.59, -0.01, 7.35], [-1.79, 1.04, 8.09], [-3.59, -0.0, 9.5], [-1.8, 1.03, 10.25], [-3.59, 2.07, 10.97], [-1.8, 1.04, 12.44], [-3.59, 2.07, 13.18], [-3.59, 0.0, 13.91], [-3.59, 2.07, 15.38], [-3.59, 0.0, 16.11], [-1.8, 1.04, 16.84], [-3.59, 0.0, 18.31], [-1.8, 1.04, 19.04], [-3.59, 2.07, 19.78], [-1.81, 1.07, 21.3], [-3.6, 2.07, 21.93], [-3.68, -0.04, 22.72], [-3.52, 1.95, 24.26], [-3.74, -0.1, 24.9], [-1.51, 1.18, 25.9], [-5.39, -1.04, 6.56], [-5.39, 3.1, 7.35], [-3.59, 4.15, 8.09], [-5.39, 3.11, 9.5], [-3.6, 4.15, 10.25], [-5.39, -1.04, 10.97], [-3.59, 4.15, 12.44], [-5.39, -1.04, 13.18], [-5.39, 3.11, 13.91], [-5.39, -1.04, 15.38], [-5.39, 3.11, 16.11], [-3.59, 4.15, 16.84], [-5.39, 3.11, 18.31], [-3.59, 4.15, 19.04], [-5.39, -1.04, 19.78], [-3.59, 4.14, 21.24], [-5.39, -1.04, 21.93], [-5.3, 3.08, 22.72], [-5.46, -1.16, 24.27], [-5.25, 3.01, 24.9], [-3.45, 4.13, 25.56], [-8.98, -1.04, 6.56], [-0.0, 6.21, 7.35], [-7.18, -2.08, 8.09], [-8.98, 3.11, 9.5], [-7.19, -2.08, 10.25], [-8.98, -1.04, 10.97], [-7.19, -2.07, 12.44], [0.0, 2.07, 13.18], [-0.0, 0.0, 13.91], [0.0, 2.07, 15.38], [-0.0, 0.0, 16.11], [-7.19, -2.07, 16.84], [-0.0, 0.0, 18.31], [-7.19, -2.07, 19.04], [0.0, 2.07, 19.78], [-7.18, -2.04, 21.3], [-0.0, 2.1, 21.92], [-8.98, 3.06, 22.61], [-0.0, 2.04, 24.06], [-0.0, 0.0, 24.71], [-7.47, -1.93, 25.9], [-1.79, 5.19, 6.56], [-1.8, 3.1, 7.35], [-8.98, 1.04, 8.09], [-1.8, 3.11, 9.5], [-0.0, 4.15, 10.25], [-1.8, 5.18, 10.97], [-0.0, 4.15, 12.44], [-1.8, 5.19, 13.18], [-1.8, 3.11, 13.91], [-1.8, 5.19, 15.38], [-1.8, 3.11, 16.11], [-0.0, 4.15, 16.84], [-1.8, 3.11, 18.31], [0.0, 4.15, 19.04], [-1.8, 5.19, 19.78], [-8.98, 1.0, 21.26], [-1.82, 5.18, 21.97], [-1.84, 3.18, 22.79], [-1.82, 5.39, 24.17], [-1.74, 3.06, 24.92], [-0.0, 4.17, 25.54], [-1.49, 2.74, 43.84], [-2.99, 1.18, 43.36], [-1.49, 4.29, 42.39], [-2.99, 2.74, 41.5], [-1.5, 4.29, 40.67], [-2.99, 1.18, 39.82], [-1.5, 2.74, 38.96], [-2.99, 4.29, 38.1], [-1.5, 4.29, 37.16], [-2.99, 2.74, 36.52], [-1.5, 4.29, 34.86], [-2.99, 2.74, 34.23], [-1.5, 2.74, 33.29], [-2.99, 4.29, 32.42], [-1.5, 2.74, 31.58], [-2.99, 2.73, 30.72], [-1.49, 1.18, 29.9], [-3.0, 2.74, 28.99], [-1.49, 2.82, 28.1], [-2.81, 1.15, 27.48], [-1.49, -0.37, 43.84], [-2.99, 4.29, 43.36], [-1.49, 1.18, 42.39], [-2.99, -0.37, 41.5], [-1.5, 1.18, 40.67], [-2.99, 4.29, 39.82], [-1.5, -0.37, 38.96], [-2.99, 1.18, 38.1], [-1.5, 1.18, 37.16], [-2.99, -0.37, 36.52], [-1.5, 1.18, 34.86], [-2.99, -0.37, 34.23], [-1.5, -0.37, 33.29], [-2.99, 1.18, 32.42], [-1.5, -0.37, 31.58], [-3.0, -0.37, 30.73], [-1.5, 4.29, 29.89], [-3.0, -0.38, 29.0], [-1.49, -0.45, 28.14], [-3.06, 4.29, 27.46], [-4.49, 2.74, 43.84], [-5.98, 1.18, 43.36], [-4.49, 4.29, 42.39], [-5.99, 2.74, 41.5], [-4.49, 4.29, 40.67], [-5.99, 1.18, 39.82], [-4.49, 2.74, 38.96], [-5.99, -1.93, 38.1], [-4.49, 4.29, 37.16], [-5.99, 2.74, 36.52], [-4.49, 4.29, 34.86], [-5.99, 2.74, 34.23], [-4.49, 2.74, 33.29], [-5.99, -1.93, 32.42], [-4.49, 2.74, 31.57], [-5.98, 2.74, 30.73], [-4.48, 1.18, 29.88], [-5.98, 2.73, 29.01], [-4.49, 2.73, 28.05], [-5.92, 1.18, 27.46], [-4.49, -0.37, 43.84], [-5.98, -1.93, 43.36], [-4.49, 1.18, 42.39], [-5.99, -0.37, 41.5], [-4.49, 1.18, 40.67], [-5.99, -1.93, 39.82], [-4.49, -0.37, 38.96], [-5.99, 1.18, 38.1], [-4.49, 1.18, 37.16], [-5.99, -0.37, 36.52], [-4.49, 1.18, 34.86], [-5.99, -0.37, 34.23], [-4.49, -0.37, 33.29], [-5.99, 1.18, 32.42], [-4.49, -0.37, 31.57], [-5.98, -0.38, 30.72], [-4.49, 4.29, 29.88], [-5.98, -0.37, 28.99], [-4.48, -0.39, 28.05], [-6.16, -1.96, 27.48], [-7.48, 2.74, 43.84], [-8.98, 1.18, 43.36], [-7.48, -1.93, 42.39], [-8.98, 2.74, 41.5], [-7.48, -1.93, 40.67], [-8.98, 1.18, 39.82], [-7.48, 2.74, 38.96], [-8.98, -1.93, 38.1], [-7.48, -1.93, 37.16], [-8.98, 2.74, 36.52], [-7.48, -1.93, 34.86], [-8.98, 2.74, 34.23], [-7.48, 2.74, 33.29], [-8.98, -1.93, 32.42], [-7.48, 2.74, 31.58], [-8.98, 2.74, 30.74], [-7.48, 1.18, 29.89], [-8.98, 2.75, 29.02], [-7.49, 2.67, 28.14], [-8.98, 1.19, 27.46], [-7.48, -0.37, 43.84], [-8.98, -1.93, 43.36], [-7.48, 1.18, 42.39], [-8.98, -0.37, 41.5], [-7.48, 1.18, 40.67], [-8.98, -1.93, 39.82], [-7.48, -0.37, 38.96], [-8.98, 1.18, 38.1], [-7.48, 1.18, 37.16], [-8.98, -0.37, 36.52], [-7.48, 1.18, 34.86], [-8.98, -0.37, 34.23], [-7.48, -0.37, 33.29], [-8.98, 1.18, 32.42], [-7.48, -0.38, 31.58], [-8.98, -0.38, 30.73], [-7.49, -1.93, 29.9], [-8.98, -0.37, 29.0], [-7.49, -0.29, 28.1], [-8.98, -1.92, 27.43]], "relaxed_positions_A": [[-7.18, 2.07, 6.56], [-7.19, -0.01, 7.35], [-5.39, 1.04, 8.09], [-7.18, -0.0, 9.5], [-5.39, 1.03, 10.25], [-7.18, 2.07, 10.97], [-5.39, 1.04, 12.44], [-7.19, 2.07, 13.18], [-7.19, 0.0, 13.91], [-7.19, 2.07, 15.38], [-7.19, 0.0, 16.11], [-5.39, 1.04, 16.84], [-7.19, 0.0, 18.31], [-5.39, 1.04, 19.04], [-7.19, 2.07, 19.78], [-5.39, 1.03, 21.21], [-7.16, 2.07, 22.01], [-7.14, 0.08, 22.81], [-7.15, 2.33, 24.16], [-7.25, -0.1, 24.99], [-5.57, 1.02, 25.54], [-3.59, 2.07, 6.56], [-3.59, -0.01, 7.35], [-1.79, 1.04, 8.09], [-3.59, -0.0, 9.5], [-1.8, 1.03, 10.25], [-3.59, 2.07, 10.97], [-1.8, 1.04, 12.44], [-3.59, 2.07, 13.18], [-3.59, 0.0, 13.91], [-3.59, 2.07, 15.38], [-3.59, 0.0, 16.11], [-1.8, 1.04, 16.84], [-3.59, 0.0, 18.31], [-1.8, 1.04, 19.04], [-3.59, 2.07, 19.78], [-1.8, 1.08, 21.28], [-3.59, 2.07, 21.96], [-3.69, -0.03, 22.7], [-3.53, 1.95, 24.26], [-3.74, -0.1, 24.93], [-1.53, 1.16, 25.92], [-5.39, -1.04, 6.56], [-5.39, 3.1, 7.35], [-3.59, 4.15, 8.09], [-5.39, 3.11, 9.5], [-3.6, 4.15, 10.25], [-5.39, -1.04, 10.97], [-3.59, 4.15, 12.44], [-5.39, -1.04, 13.18], [-5.39, 3.11, 13.91], [-5.39, -1.04, 15.38], [-5.39, 3.11, 16.11], [-3.59, 4.15, 16.84], [-5.39, 3.11, 18.31], [-3.59, 4.15, 19.04], [-5.39, -1.04, 19.78], [-3.59, 4.14, 21.21], [-5.39, -1.04, 21.96], [-5.29, 3.08, 22.7], [-5.45, -1.16, 24.26], [-5.24, 3.01, 24.93], [-3.41, 4.13, 25.53], [-8.98, -1.04, 6.56], [-0.0, 6.21, 7.35], [-7.18, -2.08, 8.09], [-8.98, 3.11, 9.5], [-7.19, -2.08, 10.25], [-8.98, -1.04, 10.97], [-7.19, -2.07, 12.44], [0.0, 2.07, 13.18], [0.0, 0.0, 13.91], [0.0, 2.07, 15.38], [0.0, 0.0, 16.11], [-7.19, -2.07, 16.84], [0.0, 0.0, 18.31], [-7.19, -2.07, 19.04], [0.0, 2.07, 19.78], [-7.18, -2.03, 21.28], [-0.0, 2.1, 21.95], [-8.98, 3.03, 22.6], [-0.0, 1.99, 24.06], [0.0, -0.02, 24.75], [-7.45, -1.94, 25.92], [-1.79, 5.19, 6.56], [-1.8, 3.1, 7.35], [-8.98, 1.04, 8.09], [-1.8, 3.11, 9.5], [-0.0, 4.15, 10.25], [-1.8, 5.18, 10.97], [0.0, 4.15, 12.44], [-1.8, 5.19, 13.18], [-1.8, 3.11, 13.91], [-1.8, 5.19, 15.38], [-1.8, 3.11, 16.11], [0.0, 4.15, 16.84], [-1.8, 3.11, 18.31], [0.0, 4.15, 19.04], [-1.8, 5.19, 19.78], [-8.98, 0.98, 21.24], [-1.83, 5.18, 22.01], [-1.84, 3.19, 22.81], [-1.83, 5.45, 24.16], [-1.73, 3.01, 25.0], [-0.0, 4.16, 25.49], [-1.5, 2.72, 43.87], [-2.99, 1.16, 43.39], [-1.5, 4.28, 42.42], [-3.0, 2.72, 41.53], [-1.5, 4.28, 40.7], [-2.99, 1.17, 39.85], [-1.5, 2.72, 38.99], [-2.99, 4.28, 38.13], [-1.5, 4.28, 37.19], [-2.99, 2.72, 36.55], [-1.5, 4.28, 34.9], [-2.99, 2.73, 34.26], [-1.5, 2.72, 33.32], [-2.99, 4.28, 32.45], [-1.5, 2.72, 31.6], [-3.0, 2.72, 30.74], [-1.5, 1.17, 29.9], [-3.0, 2.73, 29.0], [-1.49, 2.82, 28.1], [-2.81, 1.15, 27.52], [-1.5, -0.39, 43.87], [-2.99, 4.28, 43.39], [-1.5, 1.17, 42.42], [-3.0, -0.39, 41.53], [-1.5, 1.17, 40.7], [-2.99, 4.28, 39.85], [-1.5, -0.39, 38.99], [-2.99, 1.17, 38.13], [-1.5, 1.17, 37.19], [-2.99, -0.39, 36.55], [-1.5, 1.17, 34.9], [-2.99, -0.39, 34.26], [-1.5, -0.39, 33.32], [-2.99, 1.17, 32.45], [-1.5, -0.38, 31.6], [-3.0, -0.39, 30.75], [-1.5, 4.27, 29.9], [-3.01, -0.4, 29.01], [-1.49, -0.48, 28.14], [-3.07, 4.27, 27.47], [-4.49, 2.72, 43.87], [-5.99, 1.16, 43.39], [-4.49, 4.28, 42.42], [-5.99, 2.72, 41.53], [-4.49, 4.28, 40.7], [-5.99, 1.17, 39.85], [-4.49, 2.72, 38.99], [-5.99, -1.94, 38.13], [-4.49, 4.28, 37.19], [-5.99, 2.72, 36.55], [-4.49, 4.28, 34.9], [-5.99, 2.73, 34.26], [-4.49, 2.72, 33.32], [-5.99, -1.94, 32.45], [-4.49, 2.72, 31.6], [-5.99, 2.72, 30.75], [-4.48, 1.16, 29.89], [-5.98, 2.71, 29.01], [-4.49, 2.71, 28.06], [-5.91, 1.16, 27.47], [-4.49, -0.39, 43.87], [-5.99, -1.95, 43.39], [-4.49, 1.17, 42.42], [-5.99, -0.39, 41.53], [-4.49, 1.17, 40.7], [-5.99, -1.94, 39.85], [-4.49, -0.39, 38.99], [-5.99, 1.17, 38.13], [-4.49, 1.17, 37.19], [-5.99, -0.39, 36.55], [-4.49, 1.17, 34.9], [-5.99, -0.39, 34.26], [-4.49, -0.39, 33.32], [-5.99, 1.17, 32.45], [-4.49, -0.39, 31.6], [-5.99, -0.39, 30.74], [-4.5, 4.27, 29.89], [-5.98, -0.38, 29.0], [-4.49, -0.4, 28.06], [-6.17, -1.96, 27.52], [-7.48, 2.72, 43.87], [-8.98, 1.16, 43.39], [-7.48, -1.94, 42.42], [-8.98, 2.72, 41.53], [-7.49, -1.94, 40.7], [-8.98, 1.17, 39.85], [-7.49, 2.72, 38.99], [-8.98, -1.94, 38.13], [-7.49, -1.94, 37.19], [-8.98, 2.72, 36.55], [-7.49, -1.94, 34.9], [-8.98, 2.73, 34.26], [-7.49, 2.72, 33.32], [-8.98, -1.94, 32.45], [-7.48, 2.73, 31.6], [-8.98, 2.72, 30.75], [-7.48, 1.16, 29.9], [-8.98, 2.72, 29.02], [-7.49, 2.64, 28.14], [-8.98, 1.18, 27.47], [-7.48, -0.39, 43.87], [-8.98, -1.95, 43.39], [-7.48, 1.17, 42.42], [-8.98, -0.39, 41.53], [-7.49, 1.17, 40.7], [-8.98, -1.94, 39.85], [-7.49, -0.39, 38.99], [-8.98, 1.17, 38.13], [-7.49, 1.17, 37.19], [-8.98, -0.39, 36.55], [-7.49, 1.17, 34.9], [-8.98, -0.39, 34.26], [-7.49, -0.39, 33.32], [-8.98, 1.17, 32.45], [-7.49, -0.39, 31.6], [-8.98, -0.39, 30.74], [-7.48, -1.94, 29.9], [-8.98, -0.37, 29.0], [-7.49, -0.29, 28.1], [-8.98, -1.94, 27.46]], "largest_force_eV_per_A": 0.064}, "run_times": ["structure search with the learned potential PET-MAD and D3 (225 atoms): 414 s on 16 vCPUs (AMD EPYC).", "r²SCAN+rVV10 potentials and edges of a bulk crystal in our DFT code (3 atoms): 3 s on 16 vCPUs (AMD EPYC).", "HSE06 band edges of a bulk crystal in our DFT code (3 atoms): 7 s on 16 vCPUs (Intel Xeon).", "r²SCAN+rVV10 relaxation of a slab in our DFT code, 3 runs (105 to 225 atoms): 109 to 1,800 s each on 16 vCPUs (AMD EPYC, Intel Xeon).", "r²SCAN+rVV10 single point of a slab in our DFT code (225 atoms): 399 s on 60 vCPUs (Intel Xeon).", "r²SCAN+rVV10 single point of a slab in our DFT code, 2 runs (105 to 120 atoms): 116 to 320 s each on 16 vCPUs (Intel Xeon)."]}